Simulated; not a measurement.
{"formula": "Bi2MgF12", "space_group": "P-1", "property": "infrared spectrum", "method": {"name": "r²SCAN+rVV10, from the harmonic vibrations at Γ and the Born charges, with the response to a field in r²SCAN", "program": "dft", "known_error": "In our tests of r²SCAN on 200 measured infrared and Raman lines of 41 crystals, half of the frequencies were within 1.6% and nine in ten within 7%, soft ones worst, but no intensity was compared with a measurement."}, "notes": ["By symmetry, the optical modes are 21Ag, seen in Raman spectra alone; and 21Au, seen in infrared spectra alone.", "Only a few kinds of bond are examined in naming a mode's motion, so it may also stretch others.", "The lines are at their harmonic, transverse frequencies. Stability away from Γ wasn't calculated. Intensities are areas, averaged over directions and for a mole of the formula as it's written. A relative one has the largest as 100, and is null where symmetry forbids the line. Only the main shares of the kinetic energy are given.", "The values leave out spin–orbit coupling.", "The remaining notes are on the crystal's structure and ground state.", "The gap of a halide in r²SCAN+rVV10 is typically 25 to 35% too narrow, by our tests."], "caution": "The crystal's structure or ground state is in some doubt; see the notes after the results.", "values": {"infrared_active_lines": 21, "strongest_line_cm-1": 543, "its_intensity_km_per_mol": 554, "total_intensity_km_per_mol": 2829, "highest_polar_longitudinal_frequency_cm-1": 624, "lines": [{"frequency_cm-1": 68, "symmetry": "Ag", "relative_intensity": null, "raman_active": true, "kinetic_energy": "Bi 71%, F 29%"}, {"frequency_cm-1": 71, "symmetry": "Ag", "relative_intensity": null, "raman_active": true, "kinetic_energy": "Bi 65%, F 35%"}, {"frequency_cm-1": 85, "symmetry": "Ag", "relative_intensity": null, "raman_active": true, "kinetic_energy": "Bi 72%, F 28%"}, {"frequency_cm-1": 101, "symmetry": "Au", "relative_intensity": 0, "raman_active": false, "kinetic_energy": "F 99%"}, {"frequency_cm-1": 106, "symmetry": "Au", "relative_intensity": 2, "raman_active": false, "kinetic_energy": "F 94%"}, {"frequency_cm-1": 114, "symmetry": "Au", "relative_intensity": 2, "raman_active": false, "kinetic_energy": "F 96%"}, {"frequency_cm-1": 117, "symmetry": "Ag", "relative_intensity": null, "raman_active": true, "kinetic_energy": "F 94%"}, {"frequency_cm-1": 129, "symmetry": "Ag", "relative_intensity": null, "raman_active": true, "kinetic_energy": "F 97%"}, {"frequency_cm-1": 131, "symmetry": "Au", "relative_intensity": 14, "raman_active": false, "kinetic_energy": "F 94%"}, {"frequency_cm-1": 152, "symmetry": "Ag", "relative_intensity": null, "raman_active": true, "kinetic_energy": "F 96%"}, {"frequency_cm-1": 152, "symmetry": "Au", "relative_intensity": 20, "raman_active": false, "kinetic_energy": "F 92%"}, {"frequency_cm-1": 163, "symmetry": "Au", "relative_intensity": 31, "raman_active": false, "kinetic_energy": "F 86%"}, {"frequency_cm-1": 167, "symmetry": "Ag", "relative_intensity": null, "raman_active": true, "kinetic_energy": "F 95%"}, {"frequency_cm-1": 177, "symmetry": "Ag", "relative_intensity": null, "raman_active": true, "kinetic_energy": "F 92%"}, {"frequency_cm-1": 182, "symmetry": "Ag", "relative_intensity": null, "raman_active": true, "kinetic_energy": "F 98%"}, {"frequency_cm-1": 185, "symmetry": "Au", "relative_intensity": 35, "raman_active": false, "kinetic_energy": "F 81%, Bi 15%"}, {"frequency_cm-1": 190, "symmetry": "Au", "relative_intensity": 20, "raman_active": false, "kinetic_energy": "F 80%"}, {"frequency_cm-1": 198, "symmetry": "Au", "relative_intensity": 13, "raman_active": false, "kinetic_energy": "F 86%"}, {"frequency_cm-1": 217, "symmetry": "Ag", "relative_intensity": null, "raman_active": true, "kinetic_energy": "F 92%"}, {"frequency_cm-1": 221, "symmetry": "Au", "relative_intensity": 2, "raman_active": false, "kinetic_energy": "F 77%, Mg 16%"}, {"frequency_cm-1": 231, "symmetry": "Au", "relative_intensity": 1, "raman_active": false, "kinetic_energy": "F 85%"}, {"frequency_cm-1": 240, "symmetry": "Ag", "relative_intensity": null, "raman_active": true, "kinetic_energy": "F 91%"}, {"frequency_cm-1": 247, "symmetry": "Ag", "relative_intensity": null, "raman_active": true, "kinetic_energy": "F 95%"}, {"frequency_cm-1": 258, "symmetry": "Au", "relative_intensity": 3, "raman_active": false, "kinetic_energy": "F 84%, Mg 15%"}, {"frequency_cm-1": 268, "symmetry": "Ag", "relative_intensity": null, "raman_active": true, "kinetic_energy": "F 100%"}, {"frequency_cm-1": 283, "symmetry": "Ag", "relative_intensity": null, "raman_active": true, "kinetic_energy": "F 98%"}, {"frequency_cm-1": 296, "symmetry": "Ag", "relative_intensity": null, "raman_active": true, "kinetic_energy": "F 96%"}, {"frequency_cm-1": 359, "symmetry": "Au", "relative_intensity": 37, "raman_active": false, "kinetic_energy": "Mg 63%, F 34%", "motion": "stretches Mg–F"}, {"frequency_cm-1": 363, "symmetry": "Au", "relative_intensity": 18, "raman_active": false, "kinetic_energy": "Mg 70%, F 25%", "motion": "stretches Mg–F"}, {"frequency_cm-1": 373, "symmetry": "Au", "relative_intensity": 25, "raman_active": false, "kinetic_energy": "Mg 61%, F 36%", "motion": "stretches Mg–F"}, {"frequency_cm-1": 464, "symmetry": "Ag", "relative_intensity": null, "raman_active": true, "kinetic_energy": "F 98%", "motion": "stretches Bi–F"}, {"frequency_cm-1": 470, "symmetry": "Ag", "relative_intensity": null, "raman_active": true, "kinetic_energy": "F 98%", "motion": "stretches Bi–F"}, {"frequency_cm-1": 491, "symmetry": "Au", "relative_intensity": 53, "raman_active": false, "kinetic_energy": "F 93%", "motion": "stretches Bi–F and Mg–F"}, {"frequency_cm-1": 498, "symmetry": "Au", "relative_intensity": 46, "raman_active": false, "kinetic_energy": "F 95%", "motion": "stretches Bi–F and Mg–F"}, {"frequency_cm-1": 543, "symmetry": "Au", "relative_intensity": 100, "raman_active": false, "kinetic_energy": "F 87%", "motion": "stretches Bi–F and Mg–F"}, {"frequency_cm-1": 566, "symmetry": "Ag", "relative_intensity": null, "raman_active": true, "kinetic_energy": "F 98%", "motion": "stretches Bi–F"}, {"frequency_cm-1": 583, "symmetry": "Ag", "relative_intensity": null, "raman_active": true, "kinetic_energy": "F 90%", "motion": "stretches Bi–F"}, {"frequency_cm-1": 585, "symmetry": "Au", "relative_intensity": 35, "raman_active": false, "kinetic_energy": "F 92%", "motion": "stretches Bi–F"}, {"frequency_cm-1": 589, "symmetry": "Ag", "relative_intensity": null, "raman_active": true, "kinetic_energy": "F 92%", "motion": "stretches Bi–F"}, {"frequency_cm-1": 590, "symmetry": "Au", "relative_intensity": 26, "raman_active": false, "kinetic_energy": "F 93%", "motion": "stretches Bi–F"}, {"frequency_cm-1": 598, "symmetry": "Au", "relative_intensity": 27, "raman_active": false, "kinetic_energy": "F 91%", "motion": "stretches Bi–F"}, {"frequency_cm-1": 602, "symmetry": "Ag", "relative_intensity": null, "raman_active": true, "kinetic_energy": "F 88%", "motion": "stretches Bi–F"}]}, "structure": {"cell": {"a": 4.993, "b": 5.431, "c": 8.578, "alpha": 74.06, "beta": 89.55, "gamma": 63.44}, "sites": [["Bi", "2i", 0.2657, 0.5171, 0.7271], ["Mg", "1a", 0, 0, 0], ["F", "2i", -0.0012, 0.7433, 0.8737], ["F", "2i", 0.0507, 0.2481, 0.4617], ["F", "2i", 0.0633, 0.2571, 0.8044], ["F", "2i", 0.4433, 0.7539, 0.0599], ["F", "2i", 0.4455, 0.7507, 0.3805], ["F", "2i", 0.4688, 0.759, 0.7126]], "relaxed_in": "r²SCAN+rVV10", "starting_structure": "a guess, made by putting other elements into another crystal's structure, and relaxing or resizing it with learned potentials"}, "ground_state": {"method": "r²SCAN+rVV10", "program": "dft", "energy_above_hull_meV_per_atom": 0, "magnetic_order": "none"}, "notes_on_the_results": {"notes": ["The Born charges, as means over directions and each element's atoms, are 4.07 for Bi, 2.38 for Mg and −0.88 for F. A line's dipole needn't follow from the mean Born charges, since their principal values run from −1.69 to −0.60 for F.", "The remaining notes are on the crystal's structure and ground state.", "Learned potentials relaxed some other structures of this formula and put them higher, and DFT didn't calculate them, so one may still be lower."]}, "run_times": {"this_property": ["r²SCAN+rVV10 finite-difference Γ-point phonons with their ground state (15 atoms, 60 k-points): 78 s on 16 vCPUs (AMD EPYC).", "r²SCAN DFPT permittivity and Born charges with their ground state (15 atoms, 60 k-points, further k-points of its own for the field's response): 26 s on 16 vCPUs (AMD EPYC).", "Together these used 28 vCPU-minutes."]}}